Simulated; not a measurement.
{"reaction": "Pt(MeCp)(CH3)3 + CF3 → Pt(cyclo[C(CH2)CHCHCHCH])(CH3)3 + CHF3", "what": "Abstraction in the gas: CF3 takes H from C.", "abbreviations": {"MeCp": "methylcyclopentadienyl, C6H7"}, "about": "One reaction of two uncharged molecules in the gas. The first is a precursor for atomic layer or chemical vapour deposition, a fragment of one or the product of its earlier exchanges, and the other a co-reactant, etchant, by-product or radical that it may meet. Such reactions run where doses overlap, and are only analogues of those on a surface. The reaction was listed by rule, so the same pair may react faster in another way, and its molecules may never have been made. Each is taken as a monomer, though some, such as BH3 and many of Al's, dimerise. Formulas show which atoms are joined, and no multiple bonds.", "method": {"program": "PySCF 2.15.1, in Gaussian basis sets with density fitting. Elements beyond Kr have scalar-relativistic core potentials, and lighter ones no relativity.", "search": "The learned potential OrbMol-v2 searched each molecule's shapes, conformers and spins. It sought the path from random guesses with the bonds half made, and by drawing the free molecules together, and followed each saddle down on both sides. Isomers of one complex are taken to interconvert freely.", "structures": "The lowest few forms of each molecule and the lowest path's saddles were relaxed in ωB97X-D3(BJ), in def2-TZVP with def2-SVP on C and H. So were that path's intermediates, and the reactants' complex and the deepest one where the potential binds them by over 34 kJ/mol, in one whole spin. That functional also gave the harmonic vibrations (by finite differences), the dipoles, the Mayer bond orders and the Hirshfeld charges, whose free atoms are spherical, spin-restricted Hartree–Fock ones.", "energies": "Single points on those structures in def2-TZVPD, with no counterpoise correction. ωB97M-V is the main method, and each molecule has the spin that is lowest in it. Open shells are unrestricted, and so is a singlet saddle, pair's complex or molecule with a partly filled d shell, where ωB97X-D3(BJ) finds that lower. Those states were tested for stability only in that functional, from which the others start. The d⁰ molecules of Cr, Ru and Os were tested too, unless a doubt says otherwise, but are taken as open shells only where all four functionals prefer that by 8 kJ/mol or more, since exact exchange favours it. Other singlet molecules are restricted and untested. r²SCAN has no exact exchange, and usually puts barriers too low. Spin–orbit coupling is left out, but for the levels of free O, OH and halogen atoms, which are from separate first-order PBE0 runs in our DFT code.", "thermal_terms": "Ideal gases at 1 bar, of rigid rotors with unscaled harmonic vibrations, each in one conformer. The entropy of modes under about 100 cm⁻¹ is damped by Grimme's formula. All the methods share these terms.", "rates": "Transition-state theory from the free reactants over each saddle, with Eckart's tunnelling. That is in series with their meeting, as hard spheres 5 Å across, and with the products' parting, by detailed balance with such a meeting (or for a single product, with its falling apart at kT/h). They're forward rates, in the limit of high pressure, with any complex in a steady state. An error of 10 kJ/mol changes one eightfold at 300 °C. The shared entropies' error can be tenfold too, and isn't in the spread."}, "known_errors": ["Against measurements on small molecules, ωB97M-V missed three of our five marks. Its reaction enthalpies are off by 7 kJ/mol on average (8%) in 27 cases with no transition metal, which passed, and by 20 (24%) in 14 with one, which missed. Its 16 rates of abstraction are off threefold on average, which passed. Its 12 other rates are off twentyfold, and their changes between like cases by 106%, which missed. The worst are its only two of transition metals: Ti(NMe2)4 with NH3 is ten million times too slow, for no known reason, and Fe(CO)4 with H2, which changes spin, 20,000 times too fast. Its 20 activation energies are off by 7 kJ/mol (42%), which missed. In that order CCSD(T), which lacks that Ti case, is off by 6%, 16%, elevenfold, eightfold and 21%. Four more cases have no calculated rate. Nearly all the rates are of silanes and germanes, and none is of Mo, W, Ru, Rh or Ir, nor of an exchange between centres, a silylation, an addition to an oxo or a transfer of O.", "In 47 random cases with a rate, most of them small, a separate search from other random starts gave one over ten times higher in 1 (2%), by 300,000 times, and over ten times lower in 2.", "DFT refines only the potential's lowest saddle for a stage, unless that fails. "], "molecules": {"Pt(MeCp)(CH3)3": {"spin": "singlet", "reacting_bonds": ["C–H 1.10 Å, order 0.95"], "charges_e": ["Pt +0.49", "C -0.11"], "dipole_D": 1.75, "symmetry_number": 1}, "CF3": {"spin": "doublet", "dipole_D": 0.29, "symmetry_number": 3}, "Pt(cyclo[C(CH2)CHCHCHCH])(CH3)3": {"spin": "doublet", "charges_e": ["Pt +0.49"], "dipole_D": 1.18, "symmetry_number": 1}, "CHF3": {"spin": "singlet", "reacting_bonds": ["C–H 1.10 Å, order 0.99"], "charges_e": ["C +0.21"], "dipole_D": 1.66, "symmetry_number": 3}}, "reaction_enthalpy_at_298_K_kJ_mol": {"ωB97M-V": -58.1, "PW6B95-D3(BJ)": -58.5, "PBE0-D3(BJ)": -55.2, "r²SCAN-D4": -59.7, "range": "4.5 kJ/mol, 8% of their mean size", "signs": "agree"}, "of_which_zero_point_kJ_mol": -0.8, "reaction_entropy_at_298_K_J_mol_K": -3.2, "ωB97M-V_reaction_free_energy_at_1_bar_kJ_mol": {"100 °C": -57.3, "200 °C": -57.7, "300 °C": -58.3, "400 °C": -58.9}, "paths": [{"whole_spin": "doublet", "tries": 208, "path": "The lowest found. A lower one may exist.", "stages": [{"saddle_between": "the reactants' complex and the products' complex, by descents on the potential, whose saddle is like this one", "imaginary_mode_cm-1": "1695i", "enthalpy_over_the_free_reactants_at_298_K_kJ_mol": {"ωB97M-V": 26.8, "PW6B95-D3(BJ)": 22.0, "PBE0-D3(BJ)": 15.6, "r²SCAN-D4": 8.4, "range": "18.4 kJ/mol, 101% of their mean size", "signs": "agree"}, "of_which_zero_point_kJ_mol": -11.4, "entropy_at_298_K_J_mol_K": -153.0, "parting": ["C–H 1.28 Å, order 0.64"], "forming": ["C–H 1.43 Å, order 0.41"], "charge_on_the_first_reactants_atoms_e": 0.06, "spin_on_them": 0.47, "structure_Å": "Pt 0.00 0.00 0.00; C 0.28 -0.69 -1.91; H 0.49 -1.77 -1.88; H -0.63 -0.51 -2.49; H 1.12 -0.19 -2.41; C 1.99 -0.38 0.27; H 2.13 -1.45 0.48; H 2.37 0.20 1.13; H 2.59 -0.12 -0.61; C 0.60 1.82 -0.72; H 0.78 2.49 0.14; H -0.21 2.24 -1.34; H 1.51 1.76 -1.32; C -1.97 2.26 1.59; H -2.99 2.34 2.35; H -2.28 2.80 0.68; H -1.19 2.79 2.14; C -1.70 0.82 1.38; C -0.84 0.00 2.17; H -0.26 0.34 3.03; C -0.92 -1.34 1.67; H -0.39 -2.20 2.06; C -1.81 -1.34 0.57; H -2.08 -2.21 -0.04; C -2.29 -0.01 0.37; H -3.02 0.32 -0.38; F -4.33 3.54 3.74; C -4.15 2.33 3.20; F -5.22 2.00 2.48; F -3.96 1.43 4.16"}], "lowest_complexes_found": [{"what": "the reactants' complex", "enthalpy_over_the_free_reactants_at_298_K_kJ_mol": {"ωB97M-V": -4.9, "PW6B95-D3(BJ)": -4.7, "PBE0-D3(BJ)": -3.4, "r²SCAN-D4": -3.9, "range": "1.5 kJ/mol, of values near zero", "signs": "agree"}, "entropy_at_298_K_J_mol_K": -143.3, "parting": ["C–H 1.10 Å, order 0.96"], "forming": ["C–H 3.98 Å, order 0.00"], "charge_on_the_first_reactants_atoms_e": -0.05, "spin_on_them": 0.01}]}], "rates": {"°C": [100, 200, 300, 400], "log10_rate_constant_cm3_per_molecule_and_s": {"ωB97M-V": [-17.5, -17.0, -16.5, -16.2], "PW6B95-D3(BJ)": [-16.9, -16.5, -16.1, -15.8], "PBE0-D3(BJ)": [-16.1, -15.8, -15.6, -15.4], "r²SCAN-D4": [-15.3, -15.1, -15.0, -14.9], "range": [2.2, 1.9, 1.5, 1.3]}, "ωB97M-V_log10_chance_per_collision": [-8.0, -7.5, -7.1, -6.8], "ωB97M-V_limited_at_300_°C_by": "a saddle", "ωB97M-V_tunnelling_factor_at_the_highest_saddle": [6.1, 3.1, 2.2, 1.8]}, "run_times": ["search over shapes, conformers and spins, with the learned potential OrbMol-v2, 2 runs (25 to 26 atoms): 103 to 144 s each on 16 vCPUs (AMD EPYC, Intel Xeon).", "ωB97X-D3(BJ) relaxations and vibrations, and single points in four functionals, in PySCF, 2 runs (25 to 26 atoms): 2,424 to 5,973 s each on 8 vCPUs (AMD EPYC, Intel Xeon).", "search over shapes, conformers and spins, with the learned potential OrbMol-v2, 2 runs (4 to 5 atoms): 11 to 12 s each on 4 vCPUs (AMD EPYC, Intel Xeon).", "ωB97X-D3(BJ) relaxations and vibrations, and single points in four functionals, in PySCF, 2 runs (4 to 5 atoms): 54 to 77 s each on 4 vCPUs (AMD EPYC).", "search for a reaction's path, with the learned potential OrbMol-v2, 2 runs (30 atoms): 1,338 to 1,521 s each on 16 vCPUs (AMD EPYC).", "ωB97X-D3(BJ) saddle search and vibrations, and single points in four functionals, in PySCF (30 atoms): 5,813 s on 16 vCPUs (Intel Xeon).", "ωB97X-D3(BJ) relaxation of a complex, its vibrations, and single points in four functionals, in PySCF (30 atoms): 8,849 s on 16 vCPUs (AMD EPYC)."]}